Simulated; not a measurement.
{"material": "R3c LiTaO₃(11-20) on Fm-3m CaO(100)", "family": "junctions of semiconductors and insulators", "design": {"substrate": "CaO", "film": "LiTaO3", "fit": 1}, "method": "One abrupt interface between two stoichiometric slabs in vacuum, at 0 K, with the film strained to the substrate. Indices are on the axes of each space group's standard setting. Each crystal was relaxed beforehand in r²SCAN+rVV10 in VASP. The learned potential PET-MAD ranked its faces and endings, and with D3 chose the arrangement, and but for magnetic metals and some other magnets set the film's thinning and inner displacements and each slab's far face, which DFT holds as they are. r²SCAN+rVV10 in our DFT code (PAW, 480 eV, dipole correction) relaxed up to 6 Å on each side of the interface, and the same atoms of each slab alone, for up to three pairs of endings. The values are those of the pair with the highest work of separation less the cost of its two cuts, which is the potential's less what the bare slabs gain in DFT. Band edges are those of the unstrained bulk crystals in HSE06, plus any spin–orbit shift from r²SCAN in VASP, lined up by the atoms' potentials in each slab's middle, and followed to the interface along any field there.", "check_against_measurements": {"summary": "The valence offsets were compared with published measurements on 103 pairs, whatever face was measured, and the conduction offsets on 40, many of them derived from measured gaps. They were 0.91 and 0.93 eV off (root mean square). Half of the valence offsets were within 0.38 eV, but 19 missed by over 1 eV, and the worst by 3.9 eV. Sorted afterwards, those with a face that is said to be made neutral by a partly filled plane, or with a warning of a field, did no better than predicting no change, and those with a gap of over 6 eV were about 1.2 eV off. The work and the dipole are unchecked. About a fifth of the library was added after this comparison: most of its magnets, ordered alloys and semimetals, every crystal of over 24 atoms, and those with Pr, Nd or a noble gas.", "properties": {"valence offset": {"bar": "missed, with a mean error in a change of 0.92 eV, against a bar of 0.35 and 1.76 for predicting no change", "least_change_taken_as_resolved": "0.95 eV"}, "conduction offset": {"bar": "missed, with a mean error in a change of 0.70 eV, against a bar of 0.35 and 1.42 for predicting no change", "least_change_taken_as_resolved": "0.95 eV"}}}, "known_limit": "Our DFT code often warns that a k-mesh, which is shifted off Γ, lacks the crystal's symmetry. For 107 bulk crystals with that warning, the HSE06 gaps were within 0.1 eV of VASP's. Its effect on the slabs is untested.", "warnings": ["Nothing tests how far the two crystals would react in time, or whether this interface could be grown. Other faces, endings or oxygen contents can give very different values."], "caution": "Some of these results are doubtful; see the notes after them.", "substrate": {"formula": "CaO", "space_group": "Fm-3m", "lattice_lengths_A": [4.793, 4.793, 4.793], "face": "(100)", "cells_in_the_ending": 1, "outer_planes_before_relaxing": "CaO, CaO at 2.4 Å", "on_the_relaxed_bare_face": "each element's outermost atom lies at a depth of 0.0 Å for Ca and 0.0 Å for O", "hse06_gap_eV": 5.31, "r2scan_rvv10_gap_without_spin_orbit_coupling_eV": 4.16, "spin_orbit_coupling_included": false, "bare_ionisation_energy_eV": 5.2, "bare_electron_affinity_eV": -0.12}, "film": {"formula": "LiTaO3", "space_group": "R3c", "lattice_lengths_A": [5.113, 5.113, 13.757], "face": "(11-20)", "cells_in_the_ending": 1, "outer_planes_before_relaxing": "O₂, O at 0.3 Å, Li₂Ta₂ at 1.0 Å, O₂ at 1.8 Å", "on_the_relaxed_bare_face": "each element's outermost atom lies at a depth of 0.0 Å for Li, 0.1 Å for O and 1.5 Å for Ta", "note": "The lattice lengths are the unstrained crystal's, and the bare levels the strained film's.", "hse06_gap_eV": 5.24, "r2scan_rvv10_gap_without_spin_orbit_coupling_eV": 4.32, "spin_orbit_coupling_included": true, "bare_ionisation_energy_eV": 8.39, "bare_electron_affinity_eV": 3.15}, "fit": "2 cells of LiTaO₃(11-20) on 7 of CaO(100), with [2-201] along [01-3], in 80.4 Å² and 272 atoms; the film is strained by +2.6% and −3.5% in the plane and +0.4% along its normal", "values": {"valence_offset_eV": -1.76, "conduction_offset_eV": -1.83, "work_of_separation_J_per_m2": 1.06, "shortest_distance_across_A": 1.85, "interface_dipole_eV": 1.44, "alignment": "staggered (type II), with the lower conduction edge in LiTaO₃ and the higher valence edge in CaO"}, "standard_errors": {}, "definitions": {"valence_offset_eV": "The film's valence edge less the substrate's.", "conduction_offset_eV": "The film's conduction edge less the substrate's.", "work_of_separation_J_per_m2": "The energy to part the interface into two relaxed slabs, with the film still strained.", "shortest_distance_across_A": "The shortest distance between an atom of the substrate and one of the film.", "interface_dipole_eV": "How far joining raises the film's levels against the substrate's, from where a common vacuum level puts them."}, "search": ["the learned potential PET-MAD, with D3's dispersion, relaxed 32 placings of 2 pairs of endings, and has a work of separation of 1.19 J/m² for this one", "CaO ends, before relaxing and in one cell of its face, in CaO, CaO at 2.4 Å", "LiTaO₃ ends, before relaxing and in one cell of its face, in O₂, O at 0.3 Å, Li₂Ta₂ at 1.0 Å, O₂ at 1.8 Å"], "other_endings": ["in the same DFT with LiTaO₃ ending in O, O at 0.7 Å, O at 1.0 Å, Li₂Ta₂ at 1.6 Å (the cut goes through a plane of O₃, and leaves it partly filled, with O), which ranks 0.19 J/m² behind: valence offset −2.27 eV, conduction offset −2.34 eV, dipole +1.64 eV and work of separation 0.83 J/m², with a bare ionisation energy of 9.11 eV for LiTaO₃ and Ta–O nearest across (its joined cell's furthest atom, of O, moved 1.36 Å; less sure, for a rearranged joined cell)"], "bonding": "shortest distance across 1.85 Å (Ta–O, the film's atom first); contacts within 1.17 times their covalent radii and 0.7 Å of both atoms' shortest: Ta–O 1.2 per nm² at 1.85 Å, Li–O 2.5 per nm² at 1.95–2.06 Å, O–Ca 7.5 per nm² at 2.29–2.67 Å, Li–Ca 1.2 per nm² at 3.07 Å", "structure": {"cell_A": [[3.389, 6.778, 0.0], [-10.168, 3.389, 0.0], [0.0, 0.0, 53.76]], "symbols": "Ca O Ca O Ca O Ca O Ca O Ca O Ca O Ca O Ca O Ca O Ca O Ca O Ca O Ca O Ca O Ca O Ca O Ca O Ca O Ca O Ca O Ca O Ca O Ca O Ca O Ca O Ca O Ca O Ca O Ca O Ca O Ca O Ca O Ca O Ca O Ca O Ca O Ca O Ca O Ca O Ca O Ca O Ca O Ca O Ca O Ca O Ca O Ca O Ca O Ca O Ca O Ca O Ca O Ca O Ca O Ca O O O O Li Li Ta Ta O O O O O O Li Li Ta Ta O O O O O O Li Li Ta Ta O O O O O O Li Li Ta Ta O O O O O O Li Li Ta Ta O O O O O O Li Li Ta Ta O O O O O O Li Li Ta Ta O O O O O O Li Li Ta Ta O O O O O O Li Li Ta Ta O O O O O O Li Li Ta Ta O O O O O O Li Li Ta Ta O O O O O O Li Li Ta Ta O O O O O O Li Li Ta Ta O O O O O O Li Li Ta Ta O O O O O O Li Li Ta Ta O O O O O O Li Li Ta Ta O O O", "substrate_atoms": 112, "positions_from_the_learned_potential_A": [[-5.08, 5.08, 7.36], [-6.78, 3.39, 7.4], [-6.78, 3.39, 9.73], [-5.08, 5.08, 9.74], [-5.08, 5.08, 12.12], [-6.78, 3.39, 12.12], [-6.78, 3.39, 14.52], [-5.08, 5.08, 14.52], [-5.08, 5.08, 16.92], [-6.78, 3.39, 16.92], [-6.78, 3.39, 19.31], [-5.08, 5.08, 19.31], [-5.11, 5.11, 21.59], [-6.75, 3.44, 21.76], [-6.89, 3.28, 24.3], [-3.9, 4.71, 25.62], [-5.08, 8.47, 7.36], [-6.78, 6.78, 7.4], [-6.78, 6.78, 9.73], [-5.08, 8.47, 9.74], [-5.08, 8.47, 12.12], [-6.78, 6.78, 12.12], [-6.78, 6.78, 14.52], [-5.08, 8.47, 14.52], [-5.08, 8.47, 16.92], [-6.78, 6.78, 16.92], [-6.78, 6.78, 19.31], [-5.08, 8.47, 19.31], [-5.13, 8.46, 21.82], [-6.74, 6.75, 21.7], [-7.02, 7.03, 24.63], [-5.04, 8.38, 24.18], [-1.69, 5.08, 7.36], [-3.39, 3.39, 7.4], [-3.39, 3.39, 9.73], [-1.7, 5.08, 9.74], [-1.69, 5.08, 12.12], [-3.39, 3.39, 12.12], [-3.39, 3.39, 14.52], [-1.69, 5.08, 14.52], [-1.69, 5.08, 16.92], [-3.39, 3.39, 16.92], [-3.39, 3.39, 19.31], [-1.69, 5.08, 19.31], [-1.68, 5.08, 21.68], [-3.42, 3.44, 21.67], [-3.26, 3.24, 24.01], [-1.69, 5.12, 23.93], [-1.69, 8.47, 7.36], [-3.39, 6.78, 7.4], [-3.39, 6.78, 9.73], [-1.7, 8.47, 9.74], [-5.08, 1.69, 12.12], [-3.39, 6.78, 12.12], [-3.39, 6.78, 14.52], [-5.08, 1.69, 14.52], [-1.69, 8.47, 16.92], [-3.39, 6.78, 16.92], [-3.39, 6.78, 19.31], [-5.08, 1.69, 19.31], [-5.1, 1.72, 21.68], [-3.44, 6.75, 21.73], [-3.22, 6.86, 24.16], [-5.07, 1.81, 23.89], [-8.47, 5.08, 7.36], [-6.78, 10.16, 7.4], [-6.78, 10.17, 9.73], [-8.47, 5.08, 9.74], [-8.47, 5.08, 12.12], [0.0, 0.0, 12.12], [0.0, 0.0, 14.52], [-8.47, 5.08, 14.52], [-8.47, 5.08, 16.92], [0.0, 0.0, 16.92], [3.39, 6.78, 19.31], [-8.47, 5.08, 19.31], [-8.45, 5.08, 21.8], [-6.75, 10.16, 21.69], [-0.09, 0.06, 24.4], [-8.45, 5.07, 24.13], [1.7, 5.08, 7.36], [-0.0, 3.39, 7.4], [0.0, 3.39, 9.73], [1.69, 5.08, 9.74], [1.69, 5.08, 12.12], [0.0, 3.39, 12.12], [0.0, 3.39, 14.52], [1.69, 5.08, 14.52], [1.69, 5.08, 16.92], [0.0, 3.39, 16.92], [-0.0, 3.39, 19.31], [1.69, 5.08, 19.31], [1.73, 5.07, 21.72], [0.0, 3.38, 21.66], [-0.02, 3.39, 24.06], [1.61, 5.15, 23.96], [-1.69, 1.69, 7.36], [-0.0, 6.78, 7.4], [0.0, 6.78, 9.73], [-1.7, 1.69, 9.74], [-1.69, 1.69, 12.12], [0.0, 6.78, 12.12], [-0.0, 6.78, 14.52], [-1.69, 1.69, 14.52], [-1.69, 1.69, 16.92], [0.0, 6.78, 16.92], [-0.0, 6.78, 19.31], [-1.69, 1.69, 19.31], [-1.65, 1.64, 21.67], [-0.01, 6.79, 21.65], [-0.02, 6.78, 24.02], [-1.71, 1.65, 23.94], [-4.51, 7.88, 46.4], [-3.72, 4.69, 46.27], [-3.28, 2.13, 45.97], [-5.2, 3.15, 45.63], [-3.66, 6.45, 45.59], [-2.51, 3.85, 45.23], [-0.43, 7.18, 45.31], [-1.59, 5.54, 44.86], [-2.2, 8.12, 44.6], [-5.98, 4.5, 44.5], [-3.49, 3.58, 43.66], [-4.68, 8.98, 43.65], [-4.14, 6.37, 43.48], [-5.96, 7.35, 42.86], [-7.69, 3.86, 42.7], [-3.03, 8.05, 42.89], [-4.88, 4.74, 42.87], [-5.84, 2.97, 42.23], [-6.4, 5.6, 41.96], [-1.85, 6.99, 41.87], [-4.41, 7.88, 41.27], [-3.86, 4.72, 41.18], [-3.32, 2.13, 40.92], [-5.17, 3.1, 40.3], [-3.47, 6.49, 40.25], [-2.27, 3.84, 40.27], [-0.57, 7.23, 40.28], [-1.62, 5.52, 39.64], [-2.17, 8.12, 39.38], [-6.11, 4.47, 39.29], [-3.57, 3.63, 38.7], [-4.71, 8.97, 38.61], [-4.16, 6.37, 38.35], [-6.01, 7.34, 37.73], [-7.71, 3.95, 37.68], [-3.11, 8.08, 37.71], [-4.81, 4.69, 37.71], [-5.86, 2.98, 37.07], [-6.41, 5.58, 36.81], [-1.88, 7.01, 36.72], [-4.42, 7.86, 36.13], [-3.87, 4.74, 36.04], [-3.32, 2.13, 35.78], [-5.17, 3.1, 35.16], [-3.47, 6.49, 35.12], [-2.27, 3.84, 35.14], [-0.57, 7.23, 35.14], [-1.62, 5.52, 34.5], [-2.17, 8.12, 34.24], [-6.11, 4.47, 34.15], [-3.57, 3.63, 33.56], [-4.71, 8.97, 33.47], [-4.16, 6.37, 33.21], [-6.01, 7.34, 32.6], [-7.71, 3.95, 32.55], [-3.11, 8.08, 32.57], [-4.81, 4.69, 32.58], [-5.86, 2.98, 31.93], [-6.4, 5.59, 31.65], [-1.85, 7.04, 31.58], [-4.38, 7.82, 30.96], [-3.93, 4.76, 30.86], [-3.35, 2.11, 30.59], [-5.17, 3.12, 30.0], [-3.55, 6.45, 29.9], [-2.4, 3.91, 29.99], [-0.55, 7.17, 29.99], [-1.69, 5.55, 29.43], [-2.12, 8.18, 29.08], [-6.11, 4.47, 28.97], [-3.54, 3.71, 28.33], [-4.78, 8.95, 28.26], [-4.2, 6.45, 27.92], [-6.11, 7.38, 27.5], [-7.6, 3.97, 27.53], [-3.04, 8.05, 27.49], [-4.92, 4.77, 27.17], [-6.1, 3.01, 26.68], [-6.34, 5.74, 26.46], [-2.15, 7.03, 26.27], [0.58, 6.19, 46.4], [1.36, 2.99, 46.27], [-8.36, 3.82, 45.97], [-0.12, 1.45, 45.63], [1.42, 4.75, 45.59], [-7.59, 5.55, 45.23], [-5.51, 8.87, 45.31], [-6.67, 7.24, 44.86], [2.89, 6.43, 44.6], [-0.9, 2.8, 44.5], [-8.58, 5.27, 43.66], [0.4, 7.28, 43.65], [0.94, 4.68, 43.48], [-0.88, 5.66, 42.86], [-2.6, 2.17, 42.7], [2.05, 6.36, 42.89], [0.2, 3.04, 42.87], [-0.76, 1.27, 42.23], [-1.32, 3.9, 41.96], [-6.94, 8.69, 41.87], [0.68, 6.19, 41.27], [1.22, 3.03, 41.18], [-8.4, 3.82, 40.92], [-0.08, 1.41, 40.3], [1.61, 4.8, 40.25], [-7.35, 5.54, 40.27], [-5.66, 8.93, 40.28], [-6.7, 7.21, 39.64], [2.91, 6.43, 39.38], [-1.03, 2.78, 39.29], [-8.65, 5.32, 38.7], [0.37, 7.28, 38.61], [0.92, 4.67, 38.35], [-0.93, 5.65, 37.73], [-2.63, 2.26, 37.68], [1.97, 6.39, 37.71], [0.27, 3.0, 37.71], [-0.77, 1.28, 37.07], [-1.32, 3.89, 36.81], [-6.96, 8.71, 36.72], [0.67, 6.17, 36.13], [1.22, 3.04, 36.04], [-8.4, 3.82, 35.78], [-0.08, 1.41, 35.16], [1.61, 4.8, 35.12], [-7.35, 5.54, 35.14], [-5.66, 8.93, 35.14], [-6.7, 7.21, 34.5], [2.91, 6.43, 34.24], [-1.03, 2.78, 34.15], [-8.65, 5.32, 33.56], [0.37, 7.28, 33.47], [0.92, 4.67, 33.21], [-0.93, 5.65, 32.6], [-2.63, 2.26, 32.55], [1.97, 6.39, 32.57], [0.27, 3.0, 32.58], [-0.77, 1.28, 31.93], [-1.35, 3.86, 31.63], [-6.94, 8.72, 31.58], [0.69, 6.16, 30.97], [1.2, 2.98, 30.88], [-8.32, 3.81, 30.61], [-0.04, 1.42, 30.17], [1.7, 4.74, 30.16], [-7.3, 5.52, 29.97], [-5.59, 8.91, 30.01], [-6.69, 7.24, 29.39], [2.99, 6.54, 29.25], [-1.11, 2.72, 29.07], [-8.57, 5.35, 28.3], [0.33, 7.24, 28.26], [1.0, 4.69, 28.35], [-1.89, 5.12, 25.89], [-2.59, 2.19, 27.6], [2.06, 6.38, 27.66], [0.19, 3.12, 27.76], [-0.83, 1.23, 26.88], [-0.53, 3.84, 26.24], [-7.22, 8.67, 26.48]], "relaxed_positions_A": [[-5.08, 5.08, 7.36], [-6.78, 3.39, 7.4], [-6.78, 3.39, 9.73], [-5.08, 5.08, 9.74], [-5.08, 5.08, 12.12], [-6.78, 3.39, 12.12], [-6.78, 3.39, 14.52], [-5.08, 5.08, 14.52], [-5.08, 5.08, 16.92], [-6.78, 3.39, 16.92], [-6.78, 3.39, 19.31], [-5.08, 5.08, 19.31], [-5.1, 5.11, 21.58], [-6.76, 3.43, 21.79], [-6.88, 3.28, 24.27], [-3.9, 4.68, 25.64], [-5.08, 8.47, 7.36], [-6.78, 6.78, 7.4], [-6.78, 6.78, 9.73], [-5.08, 8.47, 9.74], [-5.08, 8.47, 12.12], [-6.78, 6.78, 12.12], [-6.78, 6.78, 14.52], [-5.08, 8.47, 14.52], [-5.08, 8.47, 16.92], [-6.78, 6.78, 16.92], [-6.78, 6.78, 19.31], [-5.08, 8.47, 19.31], [-5.12, 8.46, 21.8], [-6.74, 6.75, 21.74], [-7.01, 7.02, 24.58], [-5.02, 8.39, 24.19], [-1.69, 5.08, 7.36], [-3.39, 3.39, 7.4], [-3.39, 3.39, 9.73], [-1.7, 5.08, 9.74], [-1.69, 5.08, 12.12], [-3.39, 3.39, 12.12], [-3.39, 3.39, 14.52], [-1.69, 5.08, 14.52], [-1.69, 5.08, 16.92], [-3.39, 3.39, 16.92], [-3.39, 3.39, 19.31], [-1.69, 5.08, 19.31], [-1.68, 5.08, 21.67], [-3.42, 3.44, 21.69], [-3.26, 3.23, 24.0], [-1.69, 5.12, 23.93], [-1.69, 8.47, 7.36], [-3.39, 6.78, 7.4], [-3.39, 6.78, 9.73], [-1.7, 8.47, 9.74], [-5.08, 1.69, 12.12], [-3.39, 6.78, 12.12], [-3.39, 6.78, 14.52], [-5.08, 1.69, 14.52], [-1.69, 8.47, 16.92], [-3.39, 6.78, 16.92], [-3.39, 6.78, 19.31], [-5.08, 1.69, 19.31], [-5.1, 1.72, 21.67], [-3.43, 6.75, 21.75], [-3.21, 6.87, 24.14], [-5.07, 1.8, 23.9], [-8.47, 5.08, 7.36], [-6.78, 10.16, 7.4], [-6.78, 10.17, 9.73], [-8.47, 5.08, 9.74], [-8.47, 5.08, 12.12], [0.0, 0.0, 12.12], [0.0, 0.0, 14.52], [-8.47, 5.08, 14.52], [-8.47, 5.08, 16.92], [0.0, 0.0, 16.92], [3.39, 6.78, 19.31], [-8.47, 5.08, 19.31], [-8.45, 5.08, 21.79], [-6.75, 10.15, 21.73], [-0.08, 0.06, 24.34], [-8.45, 5.07, 24.14], [1.7, 5.08, 7.36], [-0.0, 3.39, 7.4], [0.0, 3.39, 9.73], [1.69, 5.08, 9.74], [1.69, 5.08, 12.12], [0.0, 3.39, 12.12], [0.0, 3.39, 14.52], [1.69, 5.08, 14.52], [1.69, 5.08, 16.92], [0.0, 3.39, 16.92], [0.0, 3.39, 19.31], [1.69, 5.08, 19.31], [1.72, 5.07, 21.71], [0.0, 3.37, 21.68], [-0.02, 3.39, 24.06], [1.61, 5.14, 23.97], [-1.69, 1.69, 7.36], [-0.0, 6.78, 7.4], [0.0, 6.78, 9.73], [-1.7, 1.69, 9.74], [-1.69, 1.69, 12.12], [0.0, 6.78, 12.12], [0.0, 6.78, 14.52], [-1.69, 1.69, 14.52], [-1.69, 1.69, 16.92], [0.0, 6.78, 16.92], [0.0, 6.78, 19.31], [-1.69, 1.69, 19.31], [-1.65, 1.65, 21.66], [-0.01, 6.79, 21.67], [-0.02, 6.78, 24.01], [-1.72, 1.64, 23.95], [-4.52, 7.88, 46.4], [-3.74, 4.68, 46.28], [-3.29, 2.13, 45.98], [-5.22, 3.14, 45.64], [-3.68, 6.44, 45.6], [-2.52, 3.85, 45.24], [-0.44, 7.17, 45.32], [-1.6, 5.54, 44.87], [-2.21, 8.12, 44.61], [-6.0, 4.49, 44.51], [-3.51, 3.57, 43.67], [-4.7, 8.97, 43.66], [-4.16, 6.37, 43.49], [-5.98, 7.35, 42.87], [-7.7, 3.86, 42.71], [-3.05, 8.05, 42.9], [-4.9, 4.73, 42.88], [-5.86, 2.96, 42.24], [-6.42, 5.59, 41.97], [-1.87, 6.99, 41.88], [-4.42, 7.88, 41.28], [-3.88, 4.72, 41.19], [-3.33, 2.13, 40.92], [-5.18, 3.1, 40.31], [-3.49, 6.49, 40.26], [-2.28, 3.84, 40.28], [-0.59, 7.23, 40.29], [-1.63, 5.51, 39.65], [-2.19, 8.12, 39.39], [-6.13, 4.47, 39.3], [-3.59, 3.62, 38.71], [-4.73, 8.97, 38.61], [-4.18, 6.36, 38.36], [-6.03, 7.34, 37.74], [-7.73, 3.95, 37.69], [-3.13, 8.08, 37.71], [-4.82, 4.69, 37.72], [-5.87, 2.97, 37.08], [-6.42, 5.58, 36.82], [-1.89, 7.01, 36.73], [-4.43, 7.86, 36.14], [-3.88, 4.73, 36.05], [-3.33, 2.13, 35.79], [-5.18, 3.1, 35.17], [-3.49, 6.49, 35.13], [-2.28, 3.84, 35.15], [-0.59, 7.23, 35.15], [-1.63, 5.51, 34.51], [-2.19, 8.12, 34.25], [-6.13, 4.47, 34.16], [-3.59, 3.62, 33.57], [-4.73, 8.97, 33.48], [-4.18, 6.36, 33.22], [-6.03, 7.34, 32.61], [-7.73, 3.95, 32.56], [-3.13, 8.08, 32.58], [-4.82, 4.69, 32.58], [-5.87, 2.97, 31.94], [-6.41, 5.58, 31.68], [-1.86, 7.05, 31.6], [-4.4, 7.82, 30.98], [-3.94, 4.76, 30.89], [-3.35, 2.1, 30.61], [-5.18, 3.11, 30.0], [-3.57, 6.45, 29.9], [-2.41, 3.9, 29.99], [-0.56, 7.17, 29.98], [-1.71, 5.55, 29.45], [-2.13, 8.17, 29.09], [-6.11, 4.47, 28.99], [-3.55, 3.7, 28.36], [-4.79, 8.94, 28.27], [-4.21, 6.45, 27.94], [-6.13, 7.37, 27.5], [-7.64, 3.98, 27.49], [-3.05, 8.05, 27.5], [-4.93, 4.77, 27.18], [-6.11, 3.01, 26.7], [-6.35, 5.73, 26.46], [-2.16, 7.02, 26.3], [0.56, 6.19, 46.4], [1.35, 2.99, 46.28], [-8.38, 3.82, 45.98], [-0.13, 1.45, 45.64], [1.41, 4.75, 45.6], [-7.61, 5.54, 45.24], [-5.53, 8.87, 45.32], [-6.69, 7.23, 44.87], [2.87, 6.42, 44.61], [-0.91, 2.8, 44.51], [-8.59, 5.27, 43.67], [0.39, 7.28, 43.66], [0.93, 4.67, 43.49], [-0.89, 5.65, 42.87], [-2.62, 2.16, 42.71], [2.03, 6.35, 42.9], [0.19, 3.04, 42.88], [-0.78, 1.27, 42.24], [-1.33, 3.9, 41.97], [-6.95, 8.68, 41.88], [0.66, 6.19, 41.28], [1.21, 3.02, 41.19], [-8.41, 3.82, 40.92], [-0.1, 1.4, 40.31], [1.59, 4.79, 40.26], [-7.37, 5.53, 40.28], [-5.67, 8.92, 40.29], [-6.72, 7.21, 39.65], [2.9, 6.42, 39.39], [-1.05, 2.77, 39.3], [-8.67, 5.32, 38.71], [0.36, 7.27, 38.61], [0.91, 4.67, 38.36], [-0.95, 5.64, 37.74], [-2.64, 2.25, 37.69], [1.95, 6.38, 37.71], [0.26, 2.99, 37.72], [-0.79, 1.28, 37.08], [-1.34, 3.88, 36.82], [-6.98, 8.7, 36.73], [0.65, 6.16, 36.14], [1.2, 3.04, 36.05], [-8.41, 3.82, 35.79], [-0.1, 1.4, 35.17], [1.59, 4.79, 35.13], [-7.37, 5.53, 35.15], [-5.67, 8.92, 35.15], [-6.72, 7.21, 34.51], [2.9, 6.42, 34.25], [-1.05, 2.77, 34.16], [-8.67, 5.32, 33.57], [0.36, 7.27, 33.48], [0.91, 4.67, 33.22], [-0.95, 5.64, 32.61], [-2.64, 2.25, 32.56], [1.95, 6.38, 32.58], [0.26, 2.99, 32.58], [-0.79, 1.28, 31.94], [-1.36, 3.86, 31.66], [-6.95, 8.72, 31.6], [0.67, 6.15, 30.99], [1.19, 2.97, 30.9], [-8.33, 3.8, 30.63], [-0.05, 1.42, 30.17], [1.68, 4.73, 30.16], [-7.31, 5.51, 29.97], [-5.6, 8.9, 30.01], [-6.69, 7.23, 29.41], [2.97, 6.52, 29.26], [-1.09, 2.75, 29.09], [-8.57, 5.34, 28.33], [0.32, 7.24, 28.27], [1.0, 4.68, 28.34], [-1.9, 5.12, 25.87], [-2.61, 2.19, 27.57], [2.06, 6.36, 27.66], [0.17, 3.1, 27.75], [-0.82, 1.24, 26.93], [-0.55, 3.82, 26.24], [-7.21, 8.67, 26.49]], "largest_force_eV_per_A": 0.051}, "notes_on_the_results": {"warnings": ["The joined cell has rearranged, moving an atom of O in CaO by 2.0 Å and an atom of Li in LiTaO₃ by 1.9 Å, and another search could end elsewhere.", "The crystals have begun to react or mix, and the values include that. These atoms have lost at least half of their shortest bonds to their own crystal, and are bonded to the other: 1 O of CaO (from Ca to Ta).", "Alone, the slab of LiTaO₃ has rearranged, moving an atom of Li by 1.5 Å. Its bare levels are that slab's, and the work is measured against it."]}, "run_times": ["structure search with the learned potential PET-MAD and D3 (272 atoms): 820 s on 16 vCPUs (AMD EPYC).", "r²SCAN+rVV10 potentials and edges of a bulk crystal in our DFT code, 2 runs (2 to 10 atoms): 4 to 17 s each on 16 vCPUs (AMD EPYC, Intel Xeon).", "HSE06 band edges of a bulk crystal in our DFT code, 2 runs (2 to 10 atoms): 9 to 10 s each on 16 vCPUs (AMD EPYC).", "r²SCAN+rVV10 relaxation of a slab in our DFT code, 5 runs (112 to 272 atoms): 41 to 827 s each on 16 vCPUs (AMD EPYC, Intel Xeon).", "r²SCAN+rVV10 single point of a slab in our DFT code, 5 runs (112 to 272 atoms): 28 to 483 s each on 16 vCPUs (AMD EPYC, Intel Xeon)."]}